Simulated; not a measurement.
{"material": "P2₁/m Bi₂In₄S₉(100) on Pm-3m LaAlO₃(110)", "family": "junctions of semiconductors and insulators", "design": {"substrate": "LaAlO3 Pm-3m", "film": "Bi2In4S9", "fit": 1}, "method": "One abrupt interface between two stoichiometric slabs in vacuum, at 0 K, with the film strained to the substrate. Indices are on the axes of each space group's standard setting. Each crystal was relaxed beforehand in r²SCAN+rVV10 in VASP. The learned potential PET-MAD ranked its faces and endings, and with D3 chose the arrangement, and but for magnetic metals and some other magnets set the film's thinning and inner displacements and each slab's far face, which DFT holds as they are. r²SCAN+rVV10 in our DFT code (PAW, 480 eV, dipole correction) relaxed up to 6 Å on each side of the interface, and the same atoms of each slab alone, for up to three pairs of endings. The values are those of the pair with the highest work of separation less the cost of its two cuts, which is the potential's less what the bare slabs gain in DFT. Band edges are those of the unstrained bulk crystals in HSE06, plus any spin–orbit shift from r²SCAN in VASP, lined up by the atoms' potentials in each slab's middle, and followed to the interface along any field there.", "check_against_measurements": {"summary": "The valence offsets were compared with published measurements on 103 pairs, whatever face was measured, and the conduction offsets on 40, many of them derived from measured gaps. They were 0.91 and 0.93 eV off (root mean square). Half of the valence offsets were within 0.38 eV, but 19 missed by over 1 eV, and the worst by 3.9 eV. Sorted afterwards, those with a face that is said to be made neutral by a partly filled plane, or with a warning of a field, did no better than predicting no change, and those with a gap of over 6 eV were about 1.2 eV off. The work and the dipole are unchecked. About a fifth of the library was added after this comparison: most of its magnets, ordered alloys and semimetals, every crystal of over 24 atoms, and those with Pr, Nd or a noble gas.", "properties": {"valence offset": {"bar": "missed, with a mean error in a change of 0.92 eV, against a bar of 0.35 and 1.76 for predicting no change", "least_change_taken_as_resolved": "0.95 eV"}, "conduction offset": {"bar": "missed, with a mean error in a change of 0.70 eV, against a bar of 0.35 and 1.42 for predicting no change", "least_change_taken_as_resolved": "0.95 eV"}}}, "warnings": ["Only those faces of Bi₂In₄S₉ that have small cells were tried, so it may have one of lower energy.", "Nothing tests how far the two crystals would react in time, or whether this interface could be grown. Other faces, endings or oxygen contents can give very different values."], "caution": "Some of these results are doubtful; see the notes after them.", "substrate": {"formula": "LaAlO3", "space_group": "Pm-3m", "lattice_lengths_A": [3.775, 3.775, 3.775], "face": "(110)", "cells_in_the_ending": 1, "outer_planes_before_relaxing": "O, LaAlO at 1.3 Å, O₂ at 2.7 Å (the cut goes through a plane of O₂, and leaves it partly filled, with O)", "on_the_relaxed_bare_face": "each element's outermost atom lies at a depth of 0.0 Å for O, 0.9 Å for La and 1.1 Å for Al", "hse06_gap_eV": 4.87, "r2scan_rvv10_gap_without_spin_orbit_coupling_eV": 4.0, "spin_orbit_coupling_included": true, "bare_ionisation_energy_eV": 7.39, "bare_electron_affinity_eV": 2.52}, "film": {"formula": "Bi2In4S9", "space_group": "P2_1/m", "lattice_lengths_A": [11.127, 3.925, 16.244], "face": "(100)", "cells_in_the_ending": 1, "outer_planes_before_relaxing": "S₂, In₂ at 1.4 Å, S at 2.4 Å, S at 2.9 Å (the cut goes through a plane of S₃, and leaves it partly filled, with S₂)", "on_the_relaxed_bare_face": "each element's outermost atom lies at a depth of 0.0 Å for S, 1.0 Å for In and 5.3 Å for Bi", "note": "The lattice lengths are the unstrained crystal's, and the bare levels the strained film's.", "hse06_gap_eV": 2.3, "r2scan_rvv10_gap_without_spin_orbit_coupling_eV": 2.06, "spin_orbit_coupling_included": true, "bare_ionisation_energy_eV": 7.56, "bare_electron_affinity_eV": 5.26}, "fit": "1 cell of Bi₂In₄S₉(100) on 3 of LaAlO₃(110), with [010] along [001], in 60.5 Å² and 165 atoms; the film is strained by −1.4% and −3.8% in the plane and +2.3% along its normal", "values": {"valence_offset_eV": 1.23, "conduction_offset_eV": -1.33, "work_of_separation_J_per_m2": 0.47, "shortest_distance_across_A": 2.38, "interface_dipole_eV": 1.4, "alignment": "straddling (type I), with the lower conduction edge in Bi₂In₄S₉ and the higher valence edge in Bi₂In₄S₉"}, "standard_errors": {}, "definitions": {"valence_offset_eV": "The film's valence edge less the substrate's.", "conduction_offset_eV": "The film's conduction edge less the substrate's.", "work_of_separation_J_per_m2": "The energy to part the interface into two relaxed slabs, with the film still strained.", "shortest_distance_across_A": "The shortest distance between an atom of the substrate and one of the film.", "interface_dipole_eV": "How far joining raises the film's levels against the substrate's, from where a common vacuum level puts them."}, "search": ["the learned potential PET-MAD, with D3's dispersion, relaxed 32 placings, and has a work of separation of 0.48 J/m² for this one", "LaAlO₃ ends, before relaxing and in one cell of its face, in O, LaAlO at 1.3 Å, O₂ at 2.7 Å (the cut goes through a plane of O₂, and leaves it partly filled, with O)", "Bi₂In₄S₉ ends, before relaxing and in one cell of its face, in S₂, In₂ at 1.4 Å, S at 2.4 Å, S at 2.9 Å (the cut goes through a plane of S₃, and leaves it partly filled, with S₂)"], "other_endings": [], "bonding": "shortest distance across 2.38 Å (In–O, the film's atom first); contacts within 1.17 times their covalent radii and 0.7 Å of both atoms' shortest: In–O 3.3 per nm² at 2.38–2.41 Å, S–La 5.0 per nm² at 3.09–3.42 Å", "structure": {"cell_A": [[3.775, 0.0, 0.0], [0.0, 16.015, 0.0], [0.0, 0.0, 57.6]], "symbols": "O La Al O O O La Al O O O La Al O O O La Al O O O La Al O O O La Al O O O La Al O O O La Al O O O La Al O O O La Al O O O La Al O O O La Al O O O La Al O O O La Al O O O La Al O O O La Al O O O La Al O O O La Al O O O La Al O O O La Al O O O La Al O O S S In In S S S In S In Bi Bi S S S S S S Bi Bi In S In S S S S S In In In In S S S S S In S In Bi Bi S S S S S S Bi Bi In S In S S S In In S S", "substrate_atoms": 105, "positions_from_the_learned_potential_A": [[1.89, 4.32, 6.5], [0.0, 5.28, 7.47], [1.89, 2.82, 7.57], [0.0, 2.53, 7.4], [1.89, 1.28, 8.71], [1.89, 3.9, 9.03], [3.77, 2.65, 10.21], [1.89, 5.34, 10.18], [0.0, 5.36, 10.18], [1.89, 4.06, 11.59], [1.89, 1.38, 11.48], [0.0, 0.0, 12.86], [1.89, 2.67, 12.86], [0.0, 2.67, 12.86], [1.89, 1.33, 14.2], [1.89, 4.0, 14.2], [0.0, 2.67, 15.53], [1.89, 0.0, 15.53], [0.0, 0.0, 15.53], [1.89, 4.0, 16.86], [1.89, 1.33, 16.86], [0.0, 0.0, 18.2], [1.89, 2.67, 18.2], [0.0, 2.67, 18.2], [1.89, 1.38, 19.56], [1.89, 4.07, 19.45], [3.77, 2.67, 20.85], [1.89, 0.0, 20.86], [3.77, 0.01, 20.84], [1.89, 3.85, 21.99], [1.89, 1.24, 22.33], [0.0, 15.95, 23.58], [1.88, 2.79, 23.44], [3.77, 2.48, 23.62], [1.88, 4.21, 24.55], [1.89, 9.66, 6.5], [0.0, 10.61, 7.47], [1.89, 8.16, 7.57], [0.0, 7.87, 7.4], [1.89, 6.62, 8.71], [1.89, 9.23, 9.03], [3.77, 7.99, 10.21], [1.89, 10.68, 10.18], [0.0, 10.7, 10.18], [1.89, 9.4, 11.59], [1.89, 6.72, 11.48], [0.0, 5.34, 12.86], [1.89, 8.01, 12.86], [0.0, 8.01, 12.86], [1.89, 6.67, 14.2], [1.89, 9.34, 14.2], [0.0, 8.01, 15.53], [1.89, 5.34, 15.53], [0.0, 5.34, 15.53], [1.89, 9.34, 16.86], [1.89, 6.67, 16.86], [0.0, 5.34, 18.2], [1.89, 8.01, 18.2], [0.0, 8.01, 18.2], [1.89, 6.72, 19.59], [1.89, 9.43, 19.43], [3.77, 7.95, 20.9], [1.89, 5.34, 20.91], [0.0, 5.35, 20.86], [1.89, 9.2, 21.99], [1.89, 6.56, 22.4], [3.77, 5.31, 23.79], [1.89, 8.14, 23.52], [0.01, 7.97, 23.52], [1.87, 9.71, 24.49], [1.89, 15.0, 6.5], [0.0, 15.95, 7.47], [1.89, 13.5, 7.57], [0.0, 13.21, 7.4], [1.89, 11.96, 8.71], [1.89, 14.57, 9.03], [3.77, 13.32, 10.21], [1.89, 0.0, 10.18], [0.0, 0.02, 10.18], [1.89, 14.74, 11.59], [1.89, 12.06, 11.48], [0.0, 10.68, 12.86], [1.89, 13.35, 12.86], [0.0, 13.35, 12.86], [1.89, 12.01, 14.2], [1.89, 14.68, 14.2], [0.0, 13.35, 15.53], [1.89, 10.68, 15.53], [0.0, 10.68, 15.53], [1.89, 14.68, 16.86], [1.89, 12.01, 16.86], [0.0, 10.68, 18.2], [1.89, 13.35, 18.2], [0.0, 13.35, 18.2], [1.89, 12.07, 19.57], [1.89, 14.75, 19.44], [3.77, 13.31, 20.85], [1.89, 10.66, 20.85], [0.0, 10.71, 20.84], [1.88, 14.56, 22.0], [1.89, 11.96, 22.31], [3.77, 10.63, 23.53], [1.89, 13.51, 23.46], [3.77, 13.24, 23.58], [1.89, 15.0, 24.54], [3.27, 8.55, 50.65], [1.39, 4.78, 51.1], [3.28, 4.13, 49.64], [1.38, 7.17, 50.05], [3.27, 1.77, 48.96], [3.27, 6.15, 48.19], [1.38, 14.84, 47.34], [1.39, 1.43, 47.27], [1.39, 3.6, 45.92], [3.27, 5.23, 45.85], [3.27, 9.36, 45.77], [3.27, 14.45, 45.49], [1.38, 7.11, 45.28], [1.38, 11.17, 45.41], [3.27, 1.0, 45.3], [1.38, 15.11, 43.24], [3.27, 4.95, 43.15], [3.27, 9.07, 43.16], [1.39, 1.67, 43.07], [1.39, 6.73, 42.66], [1.39, 10.86, 42.66], [3.27, 12.5, 42.58], [3.27, 14.63, 41.27], [3.27, 1.2, 41.21], [1.38, 10.36, 40.1], [3.27, 7.06, 40.04], [1.39, 3.91, 40.01], [1.39, 14.48, 39.57], [3.27, 3.01, 38.73], [3.27, 9.23, 38.67], [1.39, 6.1, 38.5], [1.38, 12.33, 38.45], [3.28, 0.85, 37.61], [3.27, 11.43, 37.16], [1.38, 8.27, 37.12], [3.27, 4.97, 37.07], [1.38, 14.14, 35.96], [1.39, 0.72, 35.91], [1.38, 2.83, 34.58], [3.27, 4.47, 34.5], [3.27, 8.61, 34.5], [3.27, 13.66, 34.11], [1.38, 6.27, 34.01], [1.38, 10.4, 34.01], [3.27, 0.22, 33.93], [1.41, 14.28, 31.85], [3.26, 4.13, 31.73], [3.24, 8.18, 31.9], [1.41, 0.91, 31.77], [1.36, 5.93, 31.4], [1.31, 9.95, 31.32], [3.2, 11.52, 30.63], [3.39, 14.13, 29.88], [3.3, 0.68, 29.9], [1.59, 8.77, 28.95], [1.53, 13.7, 28.25], [0.06, 8.37, 26.88], [1.88, 11.22, 28.18], [3.73, 10.87, 26.6], [1.97, 7.01, 25.97]], "relaxed_positions_A": [[1.89, 4.32, 6.5], [0.0, 5.28, 7.47], [1.89, 2.82, 7.57], [0.0, 2.53, 7.4], [1.89, 1.28, 8.71], [1.89, 3.9, 9.03], [3.77, 2.65, 10.21], [1.89, 5.34, 10.18], [0.0, 5.36, 10.18], [1.89, 4.06, 11.59], [1.89, 1.38, 11.48], [0.0, 0.0, 12.86], [1.89, 2.67, 12.86], [0.0, 2.67, 12.86], [1.89, 1.33, 14.2], [1.89, 4.0, 14.2], [0.0, 2.67, 15.53], [1.89, 0.0, 15.53], [0.0, 0.0, 15.53], [1.89, 4.0, 16.86], [1.89, 1.33, 16.86], [0.0, 0.0, 18.2], [1.89, 2.67, 18.2], [0.0, 2.67, 18.2], [1.89, 1.39, 19.59], [1.89, 4.08, 19.47], [3.77, 2.68, 20.86], [1.88, 0.01, 20.88], [3.77, 0.01, 20.87], [1.89, 3.86, 22.03], [1.88, 1.23, 22.37], [-0.01, 15.97, 23.64], [1.88, 2.78, 23.45], [3.77, 2.5, 23.62], [1.88, 4.14, 24.61], [1.89, 9.66, 6.5], [0.0, 10.61, 7.47], [1.89, 8.16, 7.57], [0.0, 7.87, 7.4], [1.89, 6.62, 8.71], [1.89, 9.23, 9.03], [3.77, 7.99, 10.21], [1.89, 10.68, 10.18], [0.0, 10.7, 10.18], [1.89, 9.4, 11.59], [1.89, 6.72, 11.48], [0.0, 5.34, 12.86], [1.89, 8.01, 12.86], [0.0, 8.01, 12.86], [1.89, 6.67, 14.2], [1.89, 9.34, 14.2], [0.0, 8.01, 15.53], [1.89, 5.34, 15.53], [0.0, 5.34, 15.53], [1.89, 9.34, 16.86], [1.89, 6.67, 16.86], [0.0, 5.34, 18.2], [1.89, 8.01, 18.2], [0.0, 8.01, 18.2], [1.89, 6.75, 19.62], [1.88, 9.41, 19.47], [3.78, 7.93, 20.87], [1.89, 5.33, 20.94], [0.0, 5.38, 20.87], [1.9, 9.23, 22.06], [1.89, 6.58, 22.43], [3.77, 5.26, 23.95], [1.9, 8.1, 23.5], [0.0, 7.98, 23.68], [1.83, 9.56, 24.63], [1.89, 15.0, 6.5], [0.0, 15.95, 7.47], [1.89, 13.5, 7.57], [0.0, 13.21, 7.4], [1.89, 11.96, 8.71], [1.89, 14.57, 9.03], [3.77, 13.32, 10.21], [1.89, 0.0, 10.18], [0.0, 0.02, 10.18], [1.89, 14.74, 11.59], [1.89, 12.06, 11.48], [0.0, 10.68, 12.86], [1.89, 13.35, 12.86], [0.0, 13.35, 12.86], [1.89, 12.01, 14.2], [1.89, 14.68, 14.2], [0.0, 13.35, 15.53], [1.89, 10.68, 15.53], [0.0, 10.68, 15.53], [1.89, 14.68, 16.86], [1.89, 12.01, 16.86], [0.0, 10.68, 18.2], [1.89, 13.35, 18.2], [0.0, 13.35, 18.2], [1.89, 12.07, 19.6], [1.89, 14.74, 19.46], [3.77, 13.37, 20.83], [1.88, 10.66, 20.86], [-0.0, 10.71, 20.89], [1.88, 14.55, 22.01], [1.87, 11.92, 22.4], [3.75, 10.7, 23.47], [1.88, 13.52, 23.48], [3.77, 13.23, 23.58], [1.88, 14.98, 24.56], [3.59, 8.58, 51.01], [1.7, 4.8, 51.46], [3.59, 4.15, 50.0], [1.7, 7.19, 50.41], [3.59, 1.79, 49.31], [3.59, 6.17, 48.55], [1.7, 14.86, 47.7], [1.7, 1.46, 47.63], [1.7, 3.63, 46.28], [3.58, 5.26, 46.21], [3.58, 9.38, 46.12], [3.58, 14.47, 45.85], [1.7, 7.14, 45.64], [1.7, 11.19, 45.77], [3.58, 1.03, 45.66], [1.7, 15.14, 43.6], [3.58, 4.97, 43.51], [3.59, 9.09, 43.52], [1.7, 1.7, 43.43], [1.7, 6.75, 43.02], [1.7, 10.89, 43.02], [3.59, 12.52, 42.94], [3.59, 14.65, 41.63], [3.59, 1.23, 41.57], [1.7, 10.39, 40.46], [3.59, 7.09, 40.4], [1.7, 3.94, 40.37], [1.7, 14.51, 39.92], [3.59, 3.03, 39.09], [3.59, 9.26, 39.03], [1.7, 6.12, 38.86], [1.7, 12.35, 38.81], [3.59, 0.88, 37.97], [3.58, 11.46, 37.52], [1.7, 8.3, 37.48], [3.59, 4.99, 37.43], [1.7, 14.17, 36.32], [1.7, 0.74, 36.27], [1.7, 2.86, 34.94], [3.58, 4.5, 34.86], [3.59, 8.64, 34.86], [3.58, 13.68, 34.47], [1.69, 6.29, 34.36], [1.7, 10.42, 34.37], [3.59, 0.24, 34.29], [1.71, 14.36, 32.24], [3.58, 4.17, 32.11], [3.57, 8.22, 32.25], [1.71, 0.92, 32.05], [1.69, 6.0, 31.77], [1.68, 10.06, 31.57], [3.57, 11.71, 31.55], [3.63, 13.95, 30.3], [3.6, 0.55, 30.19], [1.69, 9.08, 29.28], [1.75, 13.61, 28.62], [0.17, 8.56, 26.01], [1.84, 11.19, 28.19], [3.72, 11.02, 26.54], [2.04, 6.91, 26.14]], "largest_force_eV_per_A": 0.011}, "notes_on_the_results": {"known_limit": "Bi₂In₄S₉'s gap here, which adds spin–orbit shifts from r²SCAN in VASP to HSE06's edges at a set of k-points, is probably wider than HSE06's own. ", "warnings": ["LaAlO₃'s bare levels, and so the dipole, are those of its partly filled plane, and may be far from a real surface's. So may the line-up, where the crystals hardly bond.", "Bi₂In₄S₉'s bare levels, and so the dipole, are those of its partly filled plane, and may be far from a real surface's. So may the line-up, where the crystals hardly bond.", "The joined cell has rearranged, moving an atom of In in Bi₂In₄S₉ by 1.7 Å, and another search could end elsewhere."]}, "run_times": ["structure search with the learned potential PET-MAD and D3 (165 atoms): 397 s on 16 vCPUs (Intel Xeon).", "r²SCAN+rVV10 potentials and edges of a bulk crystal in our DFT code, 2 runs (5 to 30 atoms): 4 to 28 s each on 16 vCPUs (AMD EPYC).", "HSE06 band edges of a bulk crystal in our DFT code (5 atoms): 5 s on 16 vCPUs (AMD EPYC).", "HSE06 band edges of a bulk crystal in our DFT code (30 atoms): 12 s on 60 vCPUs (AMD EPYC).", "r²SCAN+rVV10 relaxation of a slab in our DFT code, 4 runs (60 to 165 atoms): 89 to 3,296 s each on 16 vCPUs (AMD EPYC, Intel Xeon).", "r²SCAN+rVV10 single point of a slab in our DFT code, 3 runs (60 to 165 atoms): 39 to 219 s each on 16 vCPUs (AMD EPYC, Intel Xeon)."]}